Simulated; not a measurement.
{"material": "amorphous Al₆₆Si₂₃Ta₁₁ oxide", "family": "silicate, aluminate and oxynitride glasses", "design": {"Al": 66, "Mg": 0, "Sr": 0, "La": 0, "Y": 0, "Sc": 0, "Ta": 11, "Ti": 0, "nitrogen": 0}, "nominal_atomic_percent": {"Al": 24.22, "Si": 8.44, "Ta": 4.04, "O": 63.3}, "method": "One small cell of this glass, which a learned potential quenched from the melt. r²SCAN in the DFT code relaxed the atoms without spin, in a cell whose volume the potential had set, and HSE06 was run on the result. A gap lies between a cell's highest filled and lowest empty levels at Γ, so tail and defect states count. The formation energy is from the elements' crystals and O₂ and N₂ molecules, with no correction. The quench is many orders of magnitude faster than any real melt's, and the glass has no hydrogen or pores, so a deposited film may be denser or lighter. This composition may crystallise or unmix when it is really melted.", "check_against_measurements": "None of these values has been checked against measurements.", "atoms_in_the_cell": {"Al": 19, "O": 50, "Si": 7, "Ta": 3}, "shows_crystalline_order": false, "formation_energy_ev_per_atom": -3.043, "r2scan_gap_ev": 3.882, "hse06_gap_ev": 5.108, "relaxation": {"converged": true, "steps": 7, "energy_change_ev": -0.122, "largest_force_left_ev_per_angstrom": 0.056}, "structure_from_the_learned_potential": {"cubic_cell_side_angstrom": 10.072, "positions_angstrom": {"Al": [[7.875, 9.463, 1.857], [0.971, 9.826, 2.828], [7.023, 6.058, 4.358], [6.052, 9.627, 7.419], [2.461, 7.195, 3.966], [7.418, 4.713, 9.186], [2.226, 9.474, 5.805], [3.611, 1.967, 7.685], [3.633, 3.673, 0.325], [6.378, 8.788, 4.416], [8.425, 1.201, 6.676], [7.979, 7.945, 9.286], [6.802, 6.258, 1.281], [8.672, 4.136, 2.468], [4.502, 1.143, 5.211], [4.392, 6.735, 5.797], [0.186, 5.014, 4.437], [3.716, 9.298, 9.718], [6.375, 3.437, 6.265]], "O": [[2.047, 9.378, 9.241], [3.991, 0.001, 1.2], [8.577, 9.631, 6.045], [7.127, 3.065, 9.82], [5.457, 2.221, 3.919], [3.146, 0.732, 6.419], [0.399, 3.999, 2.896], [3.695, 5.885, 4.236], [4.478, 6.218, 7.426], [7.103, 1.011, 7.901], [5.709, 9.901, 5.698], [2.18, 2.915, 7.721], [0.953, 8.885, 6.918], [0.811, 6.674, 4.268], [0.881, 9.355, 4.558], [6.967, 0.445, 0.746], [4.798, 3.846, 1.675], [5.977, 7.221, 5.274], [6.087, 5.832, 2.822], [2.928, 3.439, 3.595], [1.262, 1.445, 2.813], [7.166, 4.23, 7.522], [6.039, 5.808, 9.749], [8.524, 5.114, 4.013], [0.971, 6.945, 8.61], [4.293, 7.695, 9.683], [8.086, 5.042, 1.105], [9.424, 8.915, 9.062], [2.473, 8.506, 2.701], [8.5, 6.236, 8.913], [9.832, 2.031, 7.102], [4.906, 2.447, 6.508], [3.52, 5.177, 9.623], [5.217, 8.582, 3.075], [3.123, 7.973, 5.454], [3.564, 0.335, 3.944], [4.393, 2.454, 9.318], [6.773, 8.296, 8.138], [7.211, 0.165, 3.475], [9.461, 6.654, 6.517], [9.556, 9.414, 2.139], [0.09, 4.471, 8.105], [7.494, 2.141, 5.422], [7.474, 7.892, 0.98], [4.77, 0.182, 8.542], [8.041, 7.771, 4.221], [7.864, 2.638, 2.779], [0.803, 4.037, 5.684], [2.158, 3.21, 1.07], [5.968, 4.569, 4.957]], "Si": [[7.059, 1.774, 3.835], [4.54, 6.252, 9.048], [0.747, 3.305, 7.127], [3.918, 9.44, 2.678], [0.842, 8.596, 8.548], [9.849, 6.031, 8.003], [1.702, 2.951, 2.572]], "Ta": [[9.547, 8.192, 5.367], [6.192, 1.539, 9.564], [4.673, 4.249, 3.454]]}}, "structure_relaxed_by_dft": {"cubic_cell_side_angstrom": 10.072, "positions_angstrom": {"Al": [[7.879, 9.463, 1.84], [0.962, 9.804, 2.822], [7.017, 6.039, 4.378], [6.036, 9.641, 7.429], [2.452, 7.202, 3.974], [7.437, 4.723, 9.198], [2.207, 9.462, 5.82], [3.638, 1.902, 7.714], [3.582, 3.692, 0.285], [6.367, 8.784, 4.421], [8.453, 1.225, 6.687], [7.97, 7.944, 9.273], [6.782, 6.247, 1.278], [8.668, 4.152, 2.478], [4.48, 1.143, 5.211], [4.388, 6.719, 5.785], [0.206, 5.002, 4.453], [3.708, 9.303, 9.704], [6.359, 3.429, 6.28]], "O": [[2.04, 9.395, 9.233], [3.964, 10.071, 1.19], [8.59, 9.652, 6.053], [7.186, 3.046, 9.85], [5.456, 2.237, 3.905], [3.126, 0.726, 6.401], [0.4, 3.987, 2.903], [3.685, 5.882, 4.216], [4.498, 6.219, 7.411], [7.108, 1.022, 7.896], [5.691, 9.893, 5.704], [2.22, 2.899, 7.769], [0.932, 8.874, 6.921], [0.81, 6.67, 4.288], [0.884, 9.348, 4.565], [6.946, 0.442, 0.734], [4.739, 3.93, 1.662], [5.97, 7.218, 5.263], [6.106, 5.802, 2.836], [2.936, 3.417, 3.561], [1.24, 1.428, 2.812], [7.157, 4.181, 7.557], [6.034, 5.798, 9.741], [8.538, 5.111, 4.03], [0.992, 6.956, 8.622], [4.287, 7.701, 9.667], [8.078, 5.039, 1.096], [9.411, 8.912, 9.063], [2.476, 8.507, 2.697], [8.509, 6.232, 8.909], [9.871, 2.036, 7.11], [4.899, 2.427, 6.502], [3.486, 5.189, 9.576], [5.226, 8.587, 3.06], [3.125, 7.972, 5.457], [3.581, 0.355, 3.912], [4.436, 2.474, 9.348], [6.771, 8.309, 8.126], [7.214, 0.174, 3.476], [9.45, 6.678, 6.545], [9.555, 9.387, 2.12], [0.11, 4.474, 8.108], [7.501, 2.143, 5.422], [7.456, 7.886, 0.97], [4.723, 0.212, 8.501], [8.042, 7.777, 4.241], [7.868, 2.649, 2.783], [0.856, 4.042, 5.701], [2.133, 3.18, 1.048], [5.981, 4.582, 4.986]], "Si": [[7.063, 1.784, 3.833], [4.53, 6.258, 9.029], [0.796, 3.311, 7.147], [3.923, 9.443, 2.669], [0.834, 8.6, 8.56], [9.878, 6.039, 8.029], [1.686, 2.928, 2.552]], "Ta": [[9.55, 8.205, 5.387], [6.226, 1.569, 9.557], [4.66, 4.236, 3.449]]}}, "run_times": ["a learned potential's quench at 7 K/ps in LAMMPS, 4 melts to a run, 4 runs (398 to 403 atoms): 2,978 to 4,838 s each on 4 vCPUs (AMD EPYC).", "a learned potential's quench of 6 small cells in LAMMPS (79 atoms): 306 s on 4 vCPUs (AMD EPYC).", "r²SCAN relaxation, 6 runs (79 to 82 atoms): 27 to 90 s each on 16 vCPUs (AMD EPYC, Intel Xeon).", "r²SCAN single point, 6 runs (79 to 82 atoms): 7 to 13 s each on 16 vCPUs (Intel Xeon).", "HSE06 single point, 6 runs (79 to 82 atoms): 23 to 41 s each on 16 vCPUs (Intel Xeon)."]}